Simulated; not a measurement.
{"material": "I4₁/a CaZnF₄(112) on Pnma YF₃(101)", "family": "junctions of semiconductors and insulators", "design": {"substrate": "YF3", "film": "CaZnF4", "fit": 1}, "method": "One abrupt interface between two stoichiometric slabs in vacuum, at 0 K, with the film strained to the substrate. Indices are on the axes of each space group's standard setting. Each crystal was relaxed beforehand in r²SCAN+rVV10 in VASP. The learned potential PET-MAD ranked its faces and endings, and with D3 chose the arrangement, and but for magnetic metals and some other magnets set the film's thinning and inner displacements and each slab's far face, which DFT holds as they are. r²SCAN+rVV10 in our DFT code (PAW, 480 eV, dipole correction) relaxed up to 6 Å on each side of the interface, and the same atoms of each slab alone, for up to three pairs of endings. The values are those of the pair with the highest work of separation less the cost of its two cuts, which is the potential's less what the bare slabs gain in DFT. Band edges are those of the unstrained bulk crystals in HSE06, plus any spin–orbit shift from r²SCAN in VASP, lined up by the atoms' potentials in each slab's middle, and followed to the interface along any field there.", "check_against_measurements": {"summary": "The valence offsets were compared with published measurements on 103 pairs, whatever face was measured, and the conduction offsets on 40, many of them derived from measured gaps. They were 0.91 and 0.93 eV off (root mean square). Half of the valence offsets were within 0.38 eV, but 19 missed by over 1 eV, and the worst by 3.9 eV. Sorted afterwards, those with a face that is said to be made neutral by a partly filled plane, or with a warning of a field, did no better than predicting no change, and those with a gap of over 6 eV were about 1.2 eV off. The work and the dipole are unchecked. About a fifth of the library was added after this comparison: most of its magnets, ordered alloys and semimetals, every crystal of over 24 atoms, and those with Pr, Nd or a noble gas.", "properties": {"valence offset": {"bar": "missed, with a mean error in a change of 0.92 eV, against a bar of 0.35 and 1.76 for predicting no change", "least_change_taken_as_resolved": "0.95 eV"}, "conduction offset": {"bar": "missed, with a mean error in a change of 0.70 eV, against a bar of 0.35 and 1.42 for predicting no change", "least_change_taken_as_resolved": "0.95 eV"}}}, "known_limit": "Our DFT code often warns that a k-mesh, which is shifted off Γ, lacks the crystal's symmetry. For 107 bulk crystals with that warning, the HSE06 gaps were within 0.1 eV of VASP's. Its effect on the slabs is untested.", "warnings": ["Nothing tests how far the two crystals would react in time, or whether this interface could be grown. Other faces, endings or oxygen contents can give very different values."], "caution": "Some of these results are doubtful; see the notes after them.", "substrate": {"formula": "YF3", "space_group": "Pnma", "lattice_lengths_A": [6.37, 6.835, 4.34], "face": "(101)", "cells_in_the_ending": 1, "outer_planes_before_relaxing": "F, F at 0.6 Å, F₂ at 1.0 Å, Y at 1.3 Å (the cut goes through a plane of F₂, and leaves it partly filled, with F)", "on_the_relaxed_bare_face": "each element's outermost atom lies at a depth of 0.0 Å for F and 1.3 Å for Y", "hse06_gap_eV": 10.31, "r2scan_rvv10_gap_without_spin_orbit_coupling_eV": 8.72, "spin_orbit_coupling_included": true, "bare_ionisation_energy_eV": 10.91, "bare_electron_affinity_eV": 0.59}, "film": {"formula": "CaZnF4", "space_group": "I4_1/a", "lattice_lengths_A": [5.239, 5.239, 10.921], "face": "(112)", "cells_in_the_ending": 1, "outer_planes_before_relaxing": "F, F₂ at 0.4 Å, F at 0.8 Å, Ca₂Zn₂ at 1.2 Å", "on_the_relaxed_bare_face": "each element's outermost atom lies at a depth of 0.0 Å for F, 1.0 Å for Zn and 1.1 Å for Ca", "note": "The lattice lengths are the unstrained crystal's, and the bare levels the strained film's.", "hse06_gap_eV": 7.82, "r2scan_rvv10_gap_without_spin_orbit_coupling_eV": 6.02, "spin_orbit_coupling_included": true, "bare_ionisation_energy_eV": 10.18, "bare_electron_affinity_eV": 2.36}, "fit": "1 cell of CaZnF₄(112) on 1 of YF₃(101), with [11-1] along [010], in 52.7 Å² and 168 atoms; the film is strained by +4.0% and +3.6% in the plane and −4.5% along its normal", "values": {"valence_offset_eV": 1.02, "conduction_offset_eV": -1.47, "work_of_separation_J_per_m2": 1.09, "shortest_distance_across_A": 2.07, "interface_dipole_eV": 0.3, "alignment": "straddling (type I), with the lower conduction edge in CaZnF₄ and the higher valence edge in CaZnF₄"}, "standard_errors": {}, "definitions": {"valence_offset_eV": "The film's valence edge less the substrate's.", "conduction_offset_eV": "The film's conduction edge less the substrate's.", "work_of_separation_J_per_m2": "The energy to part the interface into two relaxed slabs, with the film still strained.", "shortest_distance_across_A": "The shortest distance between an atom of the substrate and one of the film.", "interface_dipole_eV": "How far joining raises the film's levels against the substrate's, from where a common vacuum level puts them."}, "search": ["the learned potential PET-MAD, with D3's dispersion, relaxed 32 placings, and has a work of separation of 1.06 J/m² for this one", "YF₃ ends, before relaxing and in one cell of its face, in F, F at 0.6 Å, F₂ at 1.0 Å, Y at 1.3 Å (the cut goes through a plane of F₂, and leaves it partly filled, with F)", "CaZnF₄ ends, before relaxing and in one cell of its face, in F, F₂ at 0.4 Å, F at 0.8 Å, Ca₂Zn₂ at 1.2 Å"], "other_endings": [], "bonding": "shortest distance across 2.07 Å (Zn–F, the film's atom first); contacts within 1.17 times their covalent radii and 0.7 Å of both atoms' shortest: Zn–F 1.9 per nm² at 2.07 Å, Ca–F 3.8 per nm² at 2.23–2.60 Å, F–Y 7.6 per nm² at 2.29–2.89 Å", "structure": {"cell_A": [[6.835, 0.0, 0.0], [0.0, 7.708, 0.0], [0.0, 0.0, 53.76]], "symbols": "F F F F Y Y F F F F Y Y F F F F F F F F Y Y F F F F Y Y F F F F F F F F Y Y F F F F Y Y F F F F F F F F Y Y F F F F Y Y F F F F F F F F Y Y F F F F Y Y F F F F F F F F Y Y F F F F Y Y F F F F F F F F Ca Ca Zn Zn F F F F F F F F Ca Ca Zn Zn F F F F F F F F Ca Ca Zn Zn F F F F F F F F Ca Ca Zn Zn F F F F F F F F Ca Ca Zn Zn F F F F F F F F Ca Ca Zn Zn F F F F", "substrate_atoms": 96, "positions_from_the_learned_potential_A": [[1.71, 5.77, 7.43], [1.71, 2.04, 7.97], [3.79, 0.32, 8.19], [6.47, 0.32, 8.19], [1.71, 4.05, 8.76], [1.71, 7.63, 8.86], [3.89, 3.42, 8.98], [6.36, 3.42, 8.98], [3.09, 5.75, 9.54], [0.33, 5.75, 9.54], [5.13, 1.41, 9.53], [5.13, 4.99, 10.16], [2.98, 1.25, 10.38], [0.44, 1.25, 10.38], [5.13, 7.21, 10.77], [1.71, 3.67, 10.95], [5.13, 2.98, 11.32], [1.71, 7.03, 11.65], [3.86, 5.31, 11.99], [6.39, 5.31, 11.99], [1.71, 1.48, 12.25], [1.71, 5.08, 12.76], [3.86, 0.91, 12.8], [6.39, 0.91, 12.8], [2.99, 3.23, 13.16], [0.43, 3.23, 13.16], [5.13, 6.76, 13.24], [5.13, 2.6, 13.68], [2.99, 6.51, 14.01], [0.43, 6.51, 14.01], [5.13, 4.8, 14.4], [1.71, 1.16, 14.55], [5.13, 0.53, 15.01], [1.71, 4.6, 15.16], [3.85, 2.89, 15.56], [6.4, 2.89, 15.56], [1.71, 6.79, 15.88], [1.71, 2.63, 16.33], [3.85, 6.17, 16.4], [6.4, 6.17, 16.4], [2.99, 0.78, 16.75], [0.43, 0.78, 16.75], [5.13, 4.32, 16.82], [5.13, 0.16, 17.27], [2.99, 4.06, 17.59], [0.43, 4.06, 17.59], [5.13, 2.35, 17.99], [1.71, 6.43, 18.14], [5.13, 5.79, 18.6], [1.71, 2.16, 18.75], [3.85, 0.45, 19.15], [6.4, 0.45, 19.15], [1.71, 4.35, 19.47], [1.71, 0.19, 19.92], [3.85, 3.72, 19.99], [6.4, 3.72, 19.99], [2.99, 6.05, 20.34], [0.43, 6.05, 20.34], [5.13, 1.88, 20.41], [5.13, 5.42, 20.86], [2.99, 1.62, 21.18], [0.43, 1.62, 21.18], [5.13, 7.62, 21.58], [1.71, 3.98, 21.73], [5.13, 3.35, 22.19], [1.71, 7.42, 22.34], [3.85, 5.71, 22.73], [6.4, 5.71, 22.73], [1.71, 1.91, 23.06], [1.71, 5.46, 23.52], [3.85, 1.3, 23.53], [6.41, 1.3, 23.59], [2.98, 3.61, 23.94], [0.44, 3.61, 23.92], [5.12, 7.15, 23.97], [5.11, 3.01, 24.45], [2.97, 6.91, 24.74], [0.45, 6.91, 24.74], [5.08, 5.18, 25.14], [1.82, 1.57, 25.47], [5.06, 0.97, 25.7], [1.72, 5.02, 26.07], [3.79, 3.29, 26.4], [6.43, 3.33, 26.3], [1.69, 7.21, 26.7], [1.66, 3.11, 27.36], [3.78, 6.6, 27.07], [6.38, 6.59, 27.0], [3.02, 1.2, 27.99], [0.41, 1.19, 27.5], [5.1, 4.73, 27.57], [5.17, 0.59, 27.88], [3.1, 4.32, 28.69], [0.32, 4.54, 28.45], [5.29, 2.7, 28.53], [5.07, 6.43, 29.06], [4.15, 3.62, 46.33], [0.21, 6.35, 45.63], [4.37, 0.67, 45.88], [0.3, 2.04, 45.56], [5.92, 4.16, 45.19], [2.85, 2.25, 45.19], [6.14, 0.37, 45.3], [2.27, 6.06, 44.73], [1.61, 4.27, 44.79], [4.19, 5.74, 44.45], [2.04, 0.21, 44.39], [4.71, 2.64, 43.9], [6.12, 0.03, 43.37], [2.1, 2.49, 42.87], [6.4, 4.66, 43.0], [2.21, 5.94, 42.6], [1.23, 0.42, 42.21], [4.78, 6.21, 42.25], [1.31, 4.17, 42.36], [4.6, 2.31, 42.01], [3.71, 0.59, 41.8], [6.48, 2.04, 41.5], [4.05, 4.11, 41.48], [6.75, 6.57, 41.07], [1.37, 3.98, 40.43], [4.11, 6.45, 40.0], [1.66, 0.8, 40.01], [4.44, 2.17, 39.65], [3.38, 4.3, 39.29], [0.05, 2.4, 39.28], [3.47, 0.48, 39.41], [6.79, 6.21, 39.16], [5.83, 4.53, 38.93], [1.78, 5.9, 38.57], [6.16, 0.25, 38.57], [2.07, 2.72, 38.14], [3.52, 0.12, 37.51], [6.27, 2.6, 37.07], [3.81, 4.66, 37.08], [6.59, 6.02, 36.73], [5.53, 0.45, 36.37], [2.21, 6.25, 36.36], [5.63, 4.34, 36.49], [2.11, 2.36, 36.23], [1.15, 0.67, 36.0], [3.93, 2.04, 35.64], [1.48, 4.11, 35.65], [4.22, 6.57, 35.21], [5.68, 3.98, 34.58], [1.58, 6.45, 34.12], [5.97, 0.84, 34.16], [1.86, 2.25, 33.87], [0.82, 4.33, 33.46], [4.36, 2.45, 33.45], [0.98, 0.54, 33.65], [4.15, 6.34, 33.26], [3.31, 4.54, 33.08], [6.0, 5.95, 32.7], [3.48, 0.43, 32.84], [6.37, 2.74, 32.3], [0.93, 0.23, 31.69], [3.56, 2.6, 31.23], [1.3, 4.66, 31.22], [3.56, 6.32, 31.16], [2.76, 0.64, 30.53], [6.7, 6.26, 30.57], [3.24, 4.46, 30.76], [6.33, 2.68, 30.39], [5.46, 0.84, 30.14], [1.26, 2.34, 29.61], [5.32, 4.37, 30.41], [1.51, 7.0, 29.02]], "relaxed_positions_A": [[1.71, 5.77, 7.43], [1.71, 2.04, 7.97], [3.79, 0.32, 8.19], [6.47, 0.32, 8.19], [1.71, 4.05, 8.76], [1.71, 7.63, 8.86], [3.89, 3.42, 8.98], [6.36, 3.42, 8.98], [3.09, 5.75, 9.54], [0.33, 5.75, 9.54], [5.13, 1.41, 9.53], [5.13, 4.99, 10.16], [2.98, 1.25, 10.38], [0.44, 1.25, 10.38], [5.13, 7.21, 10.77], [1.71, 3.67, 10.95], [5.13, 2.98, 11.32], [1.71, 7.03, 11.65], [3.86, 5.31, 11.99], [6.39, 5.31, 11.99], [1.71, 1.48, 12.25], [1.71, 5.08, 12.76], [3.86, 0.91, 12.8], [6.39, 0.91, 12.8], [2.99, 3.23, 13.16], [0.43, 3.23, 13.16], [5.13, 6.76, 13.24], [5.13, 2.6, 13.68], [2.99, 6.51, 14.01], [0.43, 6.51, 14.01], [5.13, 4.8, 14.4], [1.71, 1.16, 14.55], [5.13, 0.53, 15.01], [1.71, 4.6, 15.16], [3.85, 2.89, 15.56], [6.4, 2.89, 15.56], [1.71, 6.79, 15.88], [1.71, 2.63, 16.33], [3.85, 6.17, 16.4], [6.4, 6.17, 16.4], [2.99, 0.78, 16.75], [0.43, 0.78, 16.75], [5.13, 4.32, 16.82], [5.13, 0.16, 17.27], [2.99, 4.06, 17.59], [0.43, 4.06, 17.59], [5.13, 2.35, 17.99], [1.71, 6.43, 18.14], [5.13, 5.79, 18.6], [1.71, 2.16, 18.75], [3.85, 0.45, 19.15], [6.4, 0.45, 19.15], [1.71, 4.35, 19.47], [1.71, 0.19, 19.92], [3.85, 3.72, 19.99], [6.4, 3.72, 19.99], [2.99, 6.05, 20.34], [0.43, 6.05, 20.34], [5.13, 1.88, 20.41], [5.13, 5.42, 20.86], [2.99, 1.62, 21.18], [0.43, 1.62, 21.18], [5.13, 7.62, 21.58], [1.71, 3.98, 21.73], [5.13, 3.35, 22.19], [1.71, 7.42, 22.34], [3.85, 5.71, 22.73], [6.4, 5.71, 22.73], [1.71, 1.91, 23.06], [1.71, 5.46, 23.52], [3.85, 1.3, 23.53], [6.41, 1.3, 23.59], [2.98, 3.61, 23.93], [0.43, 3.61, 23.92], [5.12, 7.15, 23.96], [5.11, 3.0, 24.44], [2.97, 6.9, 24.73], [0.45, 6.91, 24.73], [5.08, 5.18, 25.13], [1.81, 1.56, 25.46], [5.06, 0.96, 25.7], [1.72, 5.01, 26.06], [3.78, 3.28, 26.38], [6.43, 3.32, 26.29], [1.69, 7.22, 26.67], [1.66, 3.11, 27.33], [3.77, 6.59, 27.06], [6.38, 6.58, 26.99], [3.02, 1.2, 27.96], [0.41, 1.19, 27.49], [5.1, 4.73, 27.54], [5.17, 0.57, 27.86], [3.11, 4.31, 28.66], [0.31, 4.53, 28.44], [5.28, 2.68, 28.5], [5.07, 6.42, 29.04], [4.16, 3.61, 46.29], [0.22, 6.34, 45.58], [4.39, 0.66, 45.83], [0.31, 2.02, 45.51], [5.93, 4.15, 45.14], [2.86, 2.24, 45.15], [6.15, 0.36, 45.25], [2.28, 6.05, 44.69], [1.63, 4.26, 44.75], [4.21, 5.73, 44.4], [2.05, 0.2, 44.34], [4.72, 2.63, 43.85], [6.13, 0.02, 43.32], [2.12, 2.48, 42.82], [6.41, 4.65, 42.96], [2.22, 5.92, 42.55], [1.24, 0.41, 42.16], [4.79, 6.2, 42.21], [1.32, 4.16, 42.32], [4.61, 2.3, 41.97], [3.72, 0.58, 41.76], [6.49, 2.03, 41.45], [4.07, 4.1, 41.44], [6.76, 6.56, 41.02], [1.38, 3.97, 40.39], [4.13, 6.44, 39.95], [1.67, 0.79, 39.96], [4.45, 2.16, 39.61], [3.39, 4.29, 39.25], [0.07, 2.39, 39.24], [3.48, 0.47, 39.37], [6.81, 6.2, 39.11], [5.84, 4.51, 38.88], [1.79, 5.89, 38.52], [6.17, 0.24, 38.53], [2.08, 2.71, 38.09], [3.54, 0.11, 37.46], [6.28, 2.59, 37.03], [3.82, 4.65, 37.04], [6.6, 6.01, 36.68], [5.55, 0.44, 36.32], [2.22, 6.24, 36.31], [5.64, 4.33, 36.44], [2.12, 2.35, 36.19], [1.16, 0.66, 35.95], [3.94, 2.03, 35.59], [1.49, 4.1, 35.6], [4.23, 6.56, 35.17], [5.69, 3.97, 34.54], [1.58, 6.44, 34.08], [5.99, 0.83, 34.13], [1.86, 2.25, 33.82], [0.83, 4.32, 33.41], [4.37, 2.44, 33.41], [0.99, 0.53, 33.59], [4.16, 6.32, 33.22], [3.32, 4.52, 33.06], [6.01, 5.95, 32.66], [3.49, 0.42, 32.82], [6.38, 2.73, 32.26], [0.94, 0.22, 31.65], [3.55, 2.58, 31.21], [1.32, 4.65, 31.19], [3.55, 6.3, 31.14], [2.77, 0.63, 30.49], [6.71, 6.24, 30.53], [3.25, 4.44, 30.72], [6.34, 2.67, 30.34], [5.47, 0.83, 30.12], [1.27, 2.34, 29.58], [5.32, 4.37, 30.4], [1.51, 6.99, 28.98]], "largest_force_eV_per_A": 0.052}, "notes_on_the_results": {"warnings": ["YF₃'s bare levels, and so the dipole, are those of its partly filled plane, and may be far from a real surface's. So may the line-up, where the crystals hardly bond."]}, "run_times": ["structure search with the learned potential PET-MAD and D3 (168 atoms): 590 s on 16 vCPUs (AMD EPYC).", "r²SCAN+rVV10 potentials and edges of a bulk crystal in our DFT code, 2 runs (12 to 16 atoms): 5 to 9 s each on 16 vCPUs (AMD EPYC).", "HSE06 band edges of a bulk crystal in our DFT code, 2 runs (12 to 16 atoms): 9 to 11 s each on 16 vCPUs (AMD EPYC, Intel Xeon).", "r²SCAN+rVV10 relaxation of a slab in our DFT code, 3 runs (72 to 168 atoms): 54 to 269 s each on 16 vCPUs (AMD EPYC).", "r²SCAN+rVV10 single point of a slab in our DFT code, 3 runs (72 to 168 atoms): 49 to 266 s each on 16 vCPUs (AMD EPYC)."]}